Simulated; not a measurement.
{"formula": "Ta2NiTe6", "space_group": "C2/m", "property": "orbital make-up of the electronic states", "method": {"name": "r²SCAN+rVV10, with Löwdin's projections of the states", "program": "our DFT code", "known_error": "In our tests on 61 crystals, our DFT code and VASP agreed within 0.05 eV on a centre and 1 point on a share nine times in ten, but another choice of orbitals often changes a share by 10 to 60% of itself, and typically moves a centre by 0.1 eV, or by 0.3 for an early metal's d and 0.7 for a metal's p."}, "notes": ["Our DFT code projects the states on free atoms' orbitals, made orthogonal by Löwdin's method, and our own script averages over energy, so counts and shares are approximate.", "A shell's centre is the mean energy of the middle 80% of its filled states, over all its element's atoms, and its marks are the means around their 10% and 90% points. Its count includes its share of the bonds, so a formally empty shell has one too.", "Energies are from the Fermi level, and states are counted down to −12 eV, or −17 for Ta 5d, Te 5s and Te 5p. A shell may have gaps between its marks, so its centre is a mean and needn't be a level. Weight in a distant band can pull a mark far out, and the centre too.", "Densities of states are of both spins, and are converged to about 5%, except beside narrow peaks and in dips. Those at the Fermi level are averaged over about 0.1 eV, so beside a steep edge they take in its tail.", "The rest of the states lies in shells that aren't named, such as most elements' outer s, or in no orbital, as between the atoms. Most metals' empty p shells aren't projected on, so their neighbours' counts and shares take in part of that weight.", "These states are calculated without spin–orbit coupling, which would split Ta 5d and Te 5p."], "values": {"filled_shells": {"Ni 3d": {"electrons_per_atom": 8.9, "centre_eV": -1.72, "lower_mark_eV": -3.4, "upper_mark_eV": -0.9}, "Ta 5d": {"electrons_per_atom": 4.0, "centre_eV": -2.67, "lower_mark_eV": null, "upper_mark_eV": -0.6}, "Te 5s": {"electrons_per_atom": 1.8, "centre_eV": -11.41, "lower_mark_eV": -12.6, "upper_mark_eV": -7.2}, "Te 5p": {"electrons_per_atom": 4.2, "centre_eV": -3.1, "lower_mark_eV": -5.3, "upper_mark_eV": -0.9}}, "states_at_the_fermi_level_per_eV_per_atom": 0.28, "mean_states_per_eV_per_atom_in_ranges_from_the_fermi_level": {"−1.5 to 0 eV": 0.92, "−0.3 to 0 eV": 0.4, "0 to 0.3 eV": 0.17, "0 to 1.5 eV": 0.42}, "shares_at_the_fermi_level_percent": {"Ta 5d": 44, "Te 5p": 37, "Ni 3d": 10, "Te 5s": 1, "the rest": 8}, "states_at_the_fermi_level_per_eV_per_atom_of_its_element": {"Ni 3d": 0.26, "Ta 5d": 0.56, "Te 5s": 0.006, "Te 5p": 0.16}}, "structure": {"cell": {"a": 13.708, "b": 3.609, "c": 11.201, "beta": 118.3}, "sites": [["Ni", "2a", 0, 0, 0], ["Ta", "4i", 0.3275, 0, 0.7164], ["Te", "4i", -0.0017, 0, 0.2237], ["Te", "4i", 0.2068, 0, 0.1168], ["Te", "4i", 0.3386, 0, 0.4609]], "relaxed_in": "r²SCAN+rVV10", "starting_structure": "a guess, made by putting other elements into a structure that a learned potential had relaxed, and scaling its cell"}, "ground_state": {"method": "r²SCAN+rVV10", "program": "our DFT code", "energy_above_hull_meV_per_atom": 57, "magnetic_order": "none"}, "notes_on_the_results": {"notes": ["Part of Ta 5d lies far down, among the s bands, which pull its lower mark down to −7.7 eV, so that isn't given as a value.", "Within 1.5 eV of the Fermi level the density of states, per eV and atom and averaged over about 0.1 eV, is highest (1.67) at −1.30 eV. It stays above half of that from −2.93 to −0.78 eV, which reaches beyond those 1.5 eV. Within 1.5 eV of the Fermi level it is lowest (0.12) at +0.25 eV."]}, "run_times": {"this_property": ["Our DFT code, r²SCAN+rVV10 single point with density of states (9 atoms, 10×10×10 k-mesh, 19×19×19 k-mesh for the density of states): 4.8 min on 16 vCPUs (AMD EPYC)."]}}